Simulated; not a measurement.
{"material": "I4/mmm Rb₂HgO₂(001) on P4₂/nmc HfO₂(001)", "family": "junctions of semiconductors and insulators", "design": {"substrate": "HfO2 P4_2/nmc", "film": "Rb2HgO2", "fit": 1}, "method": "One abrupt interface between two stoichiometric slabs in vacuum, at 0 K, with the film strained to the substrate. Indices are on the axes of each space group's standard setting. Each crystal was relaxed beforehand in r²SCAN+rVV10 in VASP. The learned potential PET-MAD ranked its faces and endings, and with D3 chose the arrangement, and but for magnetic metals and some other magnets set the film's thinning and inner displacements and each slab's far face, which DFT holds as they are. r²SCAN+rVV10 in our DFT code (PAW, 480 eV, dipole correction) relaxed up to 6 Å on each side of the interface, and the same atoms of each slab alone, for up to three pairs of endings. The values are those of the pair with the highest work of separation less the cost of its two cuts, which is the potential's less what the bare slabs gain in DFT. Band edges are those of the unstrained bulk crystals in HSE06, plus any spin–orbit shift from r²SCAN in VASP, lined up by the atoms' potentials in each slab's middle, and followed to the interface along any field there.", "check_against_measurements": {"summary": "The valence offsets were compared with published measurements on 103 pairs, whatever face was measured, and the conduction offsets on 40, many of them derived from measured gaps. They were 0.91 and 0.93 eV off (root mean square). Half of the valence offsets were within 0.38 eV, but 19 missed by over 1 eV, and the worst by 3.9 eV. Sorted afterwards, those with a face that is said to be made neutral by a partly filled plane, or with a warning of a field, did no better than predicting no change, and those with a gap of over 6 eV were about 1.2 eV off. The work and the dipole are unchecked. About a fifth of the library was added after this comparison: most of its magnets, ordered alloys and semimetals, every crystal of over 24 atoms, and those with Pr, Nd or a noble gas.", "properties": {"valence offset": {"bar": "missed, with a mean error in a change of 0.92 eV, against a bar of 0.35 and 1.76 for predicting no change", "least_change_taken_as_resolved": "0.95 eV"}, "conduction offset": {"bar": "missed, with a mean error in a change of 0.70 eV, against a bar of 0.35 and 1.42 for predicting no change", "least_change_taken_as_resolved": "0.95 eV"}}}, "known_limit": "Our DFT code often warns that a k-mesh, which is shifted off Γ, lacks the crystal's symmetry. For 107 bulk crystals with that warning, the HSE06 gaps were within 0.1 eV of VASP's. Its effect on the slabs is untested.", "warnings": ["Nothing tests how far the two crystals would react in time, or whether this interface could be grown. Other faces, endings or oxygen contents can give very different values."], "caution": "Some of these results are doubtful; see the notes after them.", "substrate": {"formula": "HfO2", "space_group": "P4_2/nmc", "lattice_lengths_A": [3.564, 3.564, 5.152], "face": "(001)", "cells_in_the_ending": 1, "outer_planes_before_relaxing": "O, Hf at 1.0 Å, O at 2.1 Å, O at 2.6 Å", "on_the_relaxed_bare_face": "each element's outermost atom lies at a depth of 0.0 Å for O and 0.9 Å for Hf", "hse06_gap_eV": 6.3, "r2scan_rvv10_gap_without_spin_orbit_coupling_eV": 5.16, "spin_orbit_coupling_included": true, "bare_ionisation_energy_eV": 9.07, "bare_electron_affinity_eV": 2.77}, "film": {"formula": "Rb2HgO2", "space_group": "I4/mmm", "lattice_lengths_A": [4.087, 4.087, 14.263], "face": "(001)", "cells_in_the_ending": 1, "outer_planes_before_relaxing": "Rb, O at 0.4 Å, Hg at 2.4 Å", "on_the_relaxed_bare_face": "each element's outermost atom lies at a depth of 0.0 Å for Rb, 0.5 Å for O and 2.5 Å for Hg", "note": "The lattice lengths are the unstrained crystal's, and the bare levels the strained film's.", "hse06_gap_eV": 3.39, "r2scan_rvv10_gap_without_spin_orbit_coupling_eV": 2.46, "spin_orbit_coupling_included": true, "bare_ionisation_energy_eV": 3.4, "bare_electron_affinity_eV": 0.01}, "fit": "4 cells of Rb₂HgO₂(001) on 5 of HfO₂(001), with [100] along [120], in 63.5 Å² and 165 atoms; the film is strained by −2.5% and −2.5% in the plane and +1.6% along its normal", "values": {"valence_offset_eV": 4.86, "conduction_offset_eV": 1.95, "work_of_separation_J_per_m2": 0.22, "shortest_distance_across_A": 3.01, "interface_dipole_eV": -0.82, "alignment": "staggered (type II), with the lower conduction edge in HfO₂ and the higher valence edge in Rb₂HgO₂"}, "standard_errors": {}, "definitions": {"valence_offset_eV": "The film's valence edge less the substrate's.", "conduction_offset_eV": "The film's conduction edge less the substrate's.", "work_of_separation_J_per_m2": "The energy to part the interface into two relaxed slabs, with the film still strained.", "shortest_distance_across_A": "The shortest distance between an atom of the substrate and one of the film.", "interface_dipole_eV": "How far joining raises the film's levels against the substrate's, from where a common vacuum level puts them."}, "search": ["the learned potential PET-MAD, with D3's dispersion, relaxed 32 placings, and has a work of separation of 0.49 J/m² for this one", "HfO₂ ends, before relaxing and in one cell of its face, in O, Hf at 1.0 Å, O at 2.1 Å, O at 2.6 Å", "Rb₂HgO₂ ends, before relaxing and in one cell of its face, in Rb, O at 0.4 Å, Hg at 2.4 Å"], "other_endings": [], "bonding": "shortest distance across 3.01 Å (Rb–O, the film's atom first); contacts within 1.17 times their covalent radii and 0.7 Å of both atoms' shortest: Rb–O 3.1 per nm² at 3.01–3.34 Å, Rb–Hf 4.7 per nm² at 3.90–4.21 Å", "structure": {"cell_A": [[3.564, 7.128, 0.0], [-7.128, 3.564, 0.0], [0.0, 0.0, 53.76]], "symbols": "O Hf O O Hf O O Hf O O Hf O O Hf O O Hf O O Hf O O Hf O O Hf O O Hf O O Hf O O Hf O O Hf O O Hf O O Hf O O Hf O O Hf O O Hf O O Hf O O Hf O O Hf O O Hf O O Hf O O Hf O O Hf O O Hf O O Hf O O Hf O O Hf O O Hf O O Hf O O Hf O O Hf O O Hf O O Hf O Rb O Hg O Rb Rb O Hg O Rb Rb O Hg O Rb Rb O Hg O Rb Rb O Hg O Rb Rb O Hg O Rb Rb O Hg O Rb Rb O Hg O Rb Rb O Hg O Rb Rb O Hg O Rb Rb O Hg O Rb Rb O Hg O Rb", "substrate_atoms": 105, "positions_from_the_learned_potential_A": [[-1.81, 3.57, 6.91], [-1.8, 5.35, 7.85], [-3.59, 5.36, 8.79], [-1.8, 3.57, 9.52], [-3.59, 3.56, 10.49], [-3.57, 5.35, 11.49], [-1.78, 3.56, 12.09], [-1.78, 5.35, 13.1], [-3.56, 5.35, 14.14], [-1.78, 3.56, 14.64], [-3.56, 3.56, 15.68], [-3.56, 5.35, 16.71], [-1.78, 3.56, 17.21], [-1.78, 5.35, 18.25], [-3.56, 5.38, 19.29], [-1.79, 3.6, 19.87], [-3.57, 3.57, 20.84], [-3.75, 5.36, 21.85], [-1.99, 3.57, 22.59], [-1.89, 5.36, 23.47], [-3.69, 5.33, 24.46], [-1.81, 7.14, 6.91], [-1.8, 8.92, 7.85], [-3.59, 8.92, 8.79], [-1.8, 7.14, 9.52], [-3.59, 7.13, 10.49], [-3.57, 8.91, 11.49], [-1.78, 7.13, 12.09], [-1.78, 8.91, 13.1], [-3.56, 8.91, 14.14], [-1.78, 7.13, 14.64], [-3.56, 7.13, 15.68], [-3.56, 8.91, 16.71], [-1.78, 7.13, 17.21], [-1.78, 8.91, 18.25], [-3.56, 8.94, 19.29], [-1.79, 7.16, 19.87], [-3.57, 7.15, 20.84], [-3.78, 8.92, 21.84], [-2.0, 7.15, 22.59], [-1.84, 8.92, 23.48], [-3.66, 8.93, 24.45], [-5.37, 3.57, 6.91], [-5.37, 5.35, 7.85], [-0.02, 1.79, 8.79], [-5.37, 3.57, 9.52], [3.54, 7.13, 10.49], [-0.0, 1.78, 11.49], [-5.34, 3.56, 12.09], [-5.35, 5.35, 13.1], [0.0, 1.78, 14.14], [-5.35, 3.56, 14.64], [0.0, 0.0, 15.68], [0.0, 1.78, 16.71], [-5.35, 3.56, 17.21], [-5.35, 5.35, 18.25], [0.0, 1.82, 19.29], [-5.36, 3.6, 19.86], [-0.0, 0.0, 20.84], [-0.18, 1.79, 21.85], [-5.55, 3.56, 22.57], [-5.44, 5.36, 23.45], [-0.08, 1.82, 24.47], [1.76, 3.57, 6.91], [1.76, 5.35, 7.85], [-0.02, 5.36, 8.79], [1.76, 3.57, 9.52], [-0.02, 3.56, 10.49], [-0.0, 5.35, 11.49], [-5.34, 7.13, 12.09], [1.78, 5.35, 13.1], [-0.0, 5.35, 14.14], [1.78, 3.56, 14.64], [0.0, 3.56, 15.68], [-0.0, 5.35, 16.71], [1.78, 3.56, 17.21], [1.78, 5.35, 18.25], [0.0, 5.38, 19.29], [1.77, 3.6, 19.86], [0.0, 3.58, 20.84], [-0.2, 5.36, 21.85], [1.58, 3.58, 22.57], [1.69, 5.36, 23.48], [-0.13, 5.39, 24.46], [1.76, 7.14, 6.91], [-1.8, 1.79, 7.85], [-0.02, 8.92, 8.79], [1.76, 7.14, 9.52], [-0.02, 7.13, 10.49], [-0.0, 8.91, 11.49], [1.78, 7.13, 12.09], [-1.78, 1.78, 13.1], [-3.56, 1.78, 14.14], [1.78, 7.13, 14.64], [0.0, 7.13, 15.68], [-3.56, 1.78, 16.71], [1.78, 7.13, 17.21], [-1.78, 1.78, 18.25], [-3.56, 1.82, 19.3], [1.77, 7.16, 19.87], [-0.0, 7.14, 20.84], [-0.2, 8.92, 21.85], [1.58, 7.14, 22.58], [-1.84, 1.79, 23.48], [-0.07, 8.9, 24.47], [-5.43, 5.36, 46.85], [-0.97, 0.9, 46.3], [-0.97, 0.9, 44.33], [-2.76, 6.24, 42.36], [-5.43, 5.35, 41.9], [-0.98, 0.9, 39.55], [-5.43, 5.35, 39.09], [-5.43, 5.35, 37.11], [-5.43, 5.35, 35.12], [-0.98, 0.9, 34.65], [-5.43, 5.35, 32.31], [-0.98, 0.9, 31.89], [-0.99, 0.92, 29.92], [-2.69, 6.24, 27.97], [-5.41, 5.36, 27.29], [-3.64, 8.92, 46.85], [0.81, 4.47, 46.3], [0.81, 4.46, 44.33], [-4.54, 2.68, 42.36], [-3.65, 8.91, 41.9], [0.8, 4.46, 39.55], [-3.65, 8.92, 39.09], [-3.65, 8.91, 37.11], [-3.65, 8.91, 35.12], [0.8, 4.46, 34.65], [-3.65, 8.92, 32.31], [0.8, 4.46, 31.89], [0.8, 4.46, 29.91], [-4.51, 2.7, 27.97], [-3.63, 8.92, 27.37], [-1.86, 3.57, 46.85], [-4.53, 2.68, 46.3], [-4.54, 2.68, 44.33], [0.81, 4.46, 42.36], [-1.87, 3.57, 41.9], [-4.54, 2.68, 39.55], [-1.87, 3.57, 39.09], [-1.87, 3.57, 37.11], [-1.87, 3.57, 35.12], [-4.54, 2.68, 34.65], [-1.87, 3.57, 32.31], [-4.54, 2.68, 31.89], [-4.52, 2.69, 29.92], [0.83, 4.46, 27.97], [-1.84, 3.58, 27.21], [-0.08, 7.14, 46.85], [-2.75, 6.25, 46.3], [-2.76, 6.24, 44.33], [-0.98, 0.89, 42.36], [-0.09, 7.13, 41.9], [-2.76, 6.24, 39.55], [-0.09, 7.13, 39.09], [-0.09, 7.13, 37.11], [-0.09, 7.13, 35.12], [-2.76, 6.24, 34.65], [-0.09, 7.13, 32.31], [-2.76, 6.24, 31.89], [-2.72, 6.23, 29.92], [-0.98, 0.93, 27.97], [-0.06, 7.15, 27.19]], "relaxed_positions_A": [[-1.81, 3.57, 6.91], [-1.8, 5.35, 7.85], [-3.59, 5.36, 8.79], [-1.8, 3.57, 9.52], [-3.59, 3.56, 10.49], [-3.57, 5.35, 11.49], [-1.78, 3.56, 12.09], [-1.78, 5.35, 13.1], [-3.56, 5.35, 14.14], [-1.78, 3.56, 14.64], [-3.56, 3.56, 15.68], [-3.56, 5.35, 16.71], [-1.78, 3.56, 17.21], [-1.78, 5.35, 18.25], [-3.56, 5.36, 19.27], [-1.8, 3.57, 19.86], [-3.57, 3.57, 20.86], [-3.74, 5.36, 21.82], [-1.96, 3.57, 22.57], [-1.88, 5.36, 23.49], [-3.68, 5.34, 24.43], [-1.81, 7.14, 6.91], [-1.8, 8.92, 7.85], [-3.59, 8.92, 8.79], [-1.8, 7.14, 9.52], [-3.59, 7.13, 10.49], [-3.57, 8.91, 11.49], [-1.78, 7.13, 12.09], [-1.78, 8.91, 13.1], [-3.56, 8.91, 14.14], [-1.78, 7.13, 14.64], [-3.56, 7.13, 15.68], [-3.56, 8.91, 16.71], [-1.78, 7.13, 17.21], [-1.78, 8.91, 18.25], [-3.56, 8.92, 19.27], [-1.79, 7.14, 19.86], [-3.57, 7.14, 20.86], [-3.76, 8.92, 21.82], [-1.97, 7.15, 22.57], [-1.83, 8.92, 23.51], [-3.65, 8.93, 24.43], [-5.37, 3.57, 6.91], [-5.37, 5.35, 7.85], [-0.02, 1.79, 8.79], [-5.37, 3.57, 9.52], [3.54, 7.13, 10.49], [-0.0, 1.78, 11.49], [-5.34, 3.56, 12.09], [-5.35, 5.35, 13.1], [0.0, 1.78, 14.14], [-5.35, 3.56, 14.64], [0.0, 0.0, 15.68], [0.0, 1.78, 16.71], [-5.35, 3.56, 17.21], [-5.35, 5.35, 18.25], [-0.0, 1.79, 19.27], [-5.36, 3.57, 19.86], [-0.0, 0.0, 20.86], [-0.17, 1.79, 21.82], [-5.51, 3.56, 22.56], [-5.42, 5.36, 23.47], [-0.07, 1.81, 24.44], [1.76, 3.57, 6.91], [1.76, 5.35, 7.85], [-0.02, 5.36, 8.79], [1.76, 3.57, 9.52], [-0.02, 3.56, 10.49], [-0.0, 5.35, 11.49], [-5.34, 7.13, 12.09], [1.78, 5.35, 13.1], [0.0, 5.35, 14.14], [1.78, 3.56, 14.64], [0.0, 3.56, 15.68], [0.0, 5.35, 16.71], [1.78, 3.56, 17.21], [1.78, 5.35, 18.25], [0.0, 5.36, 19.27], [1.77, 3.58, 19.86], [-0.0, 3.58, 20.86], [-0.19, 5.36, 21.82], [1.6, 3.59, 22.56], [1.7, 5.36, 23.5], [-0.11, 5.39, 24.43], [1.76, 7.14, 6.91], [-1.8, 1.79, 7.85], [-0.02, 8.92, 8.79], [1.76, 7.14, 9.52], [-0.02, 7.13, 10.49], [-0.0, 8.91, 11.49], [1.78, 7.13, 12.09], [-1.78, 1.78, 13.1], [-3.56, 1.78, 14.14], [1.78, 7.13, 14.64], [0.0, 7.13, 15.68], [-3.56, 1.78, 16.71], [1.78, 7.13, 17.21], [-1.78, 1.78, 18.25], [-3.56, 1.79, 19.27], [1.77, 7.14, 19.86], [-0.0, 7.14, 20.86], [-0.18, 8.92, 21.83], [1.62, 7.14, 22.57], [-1.83, 1.79, 23.5], [-0.06, 8.89, 24.44], [-5.42, 5.36, 46.8], [-0.96, 0.9, 46.25], [-0.97, 0.9, 44.28], [-2.75, 6.24, 42.32], [-5.43, 5.35, 41.85], [-0.97, 0.9, 39.51], [-5.43, 5.35, 39.04], [-5.43, 5.35, 37.06], [-5.43, 5.35, 35.07], [-0.97, 0.9, 34.61], [-5.43, 5.35, 32.26], [-0.98, 0.9, 31.8], [-0.99, 0.91, 29.84], [-2.71, 6.24, 27.87], [-5.41, 5.36, 27.37], [-3.64, 8.92, 46.8], [0.82, 4.47, 46.25], [0.81, 4.46, 44.28], [-4.54, 2.68, 42.32], [-3.65, 8.92, 41.85], [0.81, 4.46, 39.51], [-3.64, 8.92, 39.04], [-3.64, 8.92, 37.06], [-3.64, 8.92, 35.07], [0.81, 4.46, 34.61], [-3.65, 8.92, 32.26], [0.81, 4.46, 31.8], [0.81, 4.46, 29.83], [-4.51, 2.69, 27.87], [-3.63, 8.93, 27.44], [-1.86, 3.58, 46.8], [-4.53, 2.69, 46.25], [-4.53, 2.68, 44.28], [0.81, 4.46, 42.32], [-1.86, 3.57, 41.85], [-4.54, 2.68, 39.51], [-1.86, 3.57, 39.04], [-1.86, 3.57, 37.06], [-1.86, 3.57, 35.07], [-4.54, 2.68, 34.61], [-1.86, 3.57, 32.26], [-4.54, 2.68, 31.8], [-4.52, 2.69, 29.83], [0.82, 4.46, 27.87], [-1.85, 3.58, 27.3], [-0.07, 7.14, 46.8], [-2.74, 6.25, 46.25], [-2.75, 6.25, 44.28], [-0.97, 0.9, 42.32], [-0.08, 7.14, 41.85], [-2.75, 6.25, 39.51], [-0.08, 7.14, 39.04], [-0.08, 7.13, 37.06], [-0.08, 7.13, 35.07], [-2.75, 6.24, 34.61], [-0.08, 7.14, 32.26], [-2.75, 6.24, 31.8], [-2.72, 6.24, 29.83], [-0.98, 0.92, 27.87], [-0.07, 7.14, 27.28]], "largest_force_eV_per_A": 0.052}, "notes_on_the_results": {"warnings": ["The joined cell has next to no gap in r²SCAN, so the offsets depend on how the states there are filled."]}, "run_times": ["structure search with the learned potential PET-MAD and D3 (165 atoms): 316 s on 16 vCPUs (AMD EPYC).", "r²SCAN+rVV10 potentials and edges of a bulk crystal in our DFT code, 2 runs (5 to 6 atoms): 4 to 5 s each on 16 vCPUs (AMD EPYC).", "HSE06 band edges of a bulk crystal in our DFT code, 2 runs (5 to 6 atoms): 7 to 8 s each on 16 vCPUs (AMD EPYC).", "r²SCAN+rVV10 relaxation of a slab in our DFT code, 3 runs (60 to 165 atoms): 54 to 608 s each on 16 vCPUs (Intel Xeon).", "r²SCAN+rVV10 single point of a slab in our DFT code, 3 runs (60 to 165 atoms): 44 to 666 s each on 16 vCPUs (Intel Xeon)."]}